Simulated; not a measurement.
{"formula": "SrAl2As2", "space_group": "P2/m", "property": "band gap", "method": {"name": "HSE06, without phonons or spin–orbit coupling, but for the values that name the coupling", "program": "dft", "known_error": "In our tests on 150 semiconductors to which it gave 1 to 4 eV, HSE06 missed the measured gap by 0.3 eV on average, and was up to about 1 eV too narrow in ionic ones."}, "notes": ["Coordinates of k are in the reciprocal axes of the conventional cell."], "structure": {"cell": {"a": 9.741, "b": 4.044, "c": 12.623, "beta": 96.69}, "sites": [["Sr", "1a", 0, 0, 0], ["Sr", "1g", 0.5, 0, 0.5], ["Sr", "2n", 0.1953, 0.5, 0.2789], ["Al", "2m", 0.1128, 0, 0.5671], ["Al", "2m", 0.3961, 0, 0.0559], ["Al", "2n", 0.1991, 0.5, 0.8272], ["Al", "2n", 0.4028, 0.5, 0.7218], ["As", "2m", 0.0564, 0, 0.7595], ["As", "2m", 0.4416, 0, 0.2563], ["As", "2n", 0.2404, 0.5, 0.0269], ["As", "2n", 0.2629, 0.5, 0.538]], "relaxed_in": "r²SCAN", "starting_structure": "a guess, made by putting other elements into another crystal's structure, and relaxing or resizing it with learned potentials"}, "values": {"band_gap_eV": 1.03, "gap_type": "indirect", "valence_top_at": "zone-boundary point k = (0.5, 0, −0.5)", "conduction_bottom_at": "Γ", "least_direct_gap_eV": 1.28, "least_direct_gap_at": "zone-boundary point k = (0.5, 0, −0.5)", "band_gap_with_spin_orbit_eV": 1.03}, "ground_state": {"method": "r²SCAN", "program": "dft", "energy_above_hull_meV_per_atom": 41, "band_gap_eV": 0.78, "magnetic_order": "none"}, "notes_on_the_results": {"notes": ["Spin–orbit coupling doesn't change the gap in r²SCAN on this structure, and so is taken not to change HSE06's."]}, "run_times": {"this_property": ["HSE06 single point with band energies (20 atoms, 36 k-points, bands at 6 k-points): 42 s on 32 vCPUs (AMD EPYC).", "r²SCAN+SOC single point with band energies (20 atoms, 36 k-points, with a search for the band edges over many further k-points): 51 s on 16 vCPUs (AMD EPYC).", "Together these used 36 vCPU-minutes.", "Of these, the runs added for a study of the band edges with spin–orbit coupling (methods run: r²SCAN+SOC) used 14 vCPU-minutes.", "A calculation may also rest on runs that weren't added for it."]}}